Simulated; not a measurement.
{"material": "Pmn2₁ Cu₃AsS₄(110) on Fd-3m Mg₂GeO₄(111)", "family": "junctions of semiconductors and insulators", "design": {"substrate": "Mg2GeO4", "film": "Cu3AsS4", "fit": 1}, "method": "One abrupt interface between two stoichiometric slabs in vacuum, at 0 K, with the film strained to the substrate. Indices are on the axes of each space group's standard setting. Each crystal was relaxed beforehand in r²SCAN+rVV10 in VASP. The learned potential PET-MAD ranked its faces and endings, and with D3 chose the arrangement, and but for magnetic metals and some other magnets set the film's thinning and inner displacements and each slab's far face, which DFT holds as they are. r²SCAN+rVV10 in our DFT code (PAW, 480 eV, dipole correction) relaxed up to 6 Å on each side of the interface, and the same atoms of each slab alone, for up to three pairs of endings. The values are those of the pair with the highest work of separation less the cost of its two cuts, which is the potential's less what the bare slabs gain in DFT. Band edges are those of the unstrained bulk crystals in HSE06, plus any spin–orbit shift from r²SCAN in VASP, lined up by the atoms' potentials in each slab's middle, and followed to the interface along any field there.", "check_against_measurements": {"summary": "The valence offsets were compared with published measurements on 103 pairs, whatever face was measured, and the conduction offsets on 40, many of them derived from measured gaps. They were 0.91 and 0.93 eV off (root mean square). Half of the valence offsets were within 0.38 eV, but 19 missed by over 1 eV, and the worst by 3.9 eV. Sorted afterwards, those with a face that is said to be made neutral by a partly filled plane, or with a warning of a field, did no better than predicting no change, and those with a gap of over 6 eV were about 1.2 eV off. The work and the dipole are unchecked. About a fifth of the library was added after this comparison: most of its magnets, ordered alloys and semimetals, every crystal of over 24 atoms, and those with Pr, Nd or a noble gas.", "properties": {"valence offset": {"bar": "missed, with a mean error in a change of 0.92 eV, against a bar of 0.35 and 1.76 for predicting no change", "least_change_taken_as_resolved": "0.95 eV"}, "conduction offset": {"bar": "missed, with a mean error in a change of 0.70 eV, against a bar of 0.35 and 1.42 for predicting no change", "least_change_taken_as_resolved": "0.95 eV"}}}, "known_limit": "Our DFT code often warns that a k-mesh, which is shifted off Γ, lacks the crystal's symmetry. For 107 bulk crystals with that warning, the HSE06 gaps were within 0.1 eV of VASP's. Its effect on the slabs is untested.", "warnings": ["Nothing tests how far the two crystals would react in time, or whether this interface could be grown. Other faces, endings or oxygen contents can give very different values."], "caution": "Some of these results are doubtful; see the notes after them.", "substrate": {"formula": "Mg2GeO4", "space_group": "Fd-3m", "lattice_lengths_A": [8.221, 8.221, 8.221], "face": "(111)", "cells_in_the_ending": 2, "outer_planes_before_relaxing": "O₃, Mg₆ at 1.2 Å, O₈ at 2.4 Å, Ge₂ at 3.0 Å", "on_the_relaxed_bare_face": "each element's outermost atom lies at a depth of 0.0 Å for O, 0.9 Å for Mg and 3.0 Å for Ge", "hse06_gap_eV": 5.25, "r2scan_rvv10_gap_without_spin_orbit_coupling_eV": 4.12, "spin_orbit_coupling_included": true, "bare_ionisation_energy_eV": 9.97, "bare_electron_affinity_eV": 4.72}, "film": {"formula": "Cu3AsS4", "space_group": "Pmn2_1", "lattice_lengths_A": [7.335, 6.383, 6.107], "face": "(110)", "cells_in_the_ending": 1, "outer_planes_before_relaxing": "CuS, CuS at 0.4 Å, CuS at 1.2 Å, AsS at 1.6 Å", "on_the_relaxed_bare_face": "each element's outermost atom lies at a depth of 0.0 Å for S, 0.7 Å for Cu and 1.6 Å for As", "note": "The lattice lengths are the unstrained crystal's, and the bare levels the strained film's.", "hse06_gap_eV": 0.97, "r2scan_rvv10_gap_without_spin_orbit_coupling_eV": 0.2, "spin_orbit_coupling_included": true, "bare_ionisation_energy_eV": 5.47, "bare_electron_affinity_eV": 4.5}, "fit": "1 cell of Cu₃AsS₄(110) on 2 of Mg₂GeO₄(111), with [001] along [1-10], in 58.5 Å² and 192 atoms; the film is strained by +3.5% and −4.8% in the plane and +0.2% along its normal", "values": {"valence_offset_eV": 3.04, "conduction_offset_eV": -1.24, "work_of_separation_J_per_m2": 1.41, "shortest_distance_across_A": 1.94, "interface_dipole_eV": -1.46, "alignment": "straddling (type I), with the lower conduction edge in Cu₃AsS₄ and the higher valence edge in Cu₃AsS₄"}, "standard_errors": {}, "definitions": {"valence_offset_eV": "The film's valence edge less the substrate's.", "conduction_offset_eV": "The film's conduction edge less the substrate's.", "work_of_separation_J_per_m2": "The energy to part the interface into two relaxed slabs, with the film still strained.", "shortest_distance_across_A": "The shortest distance between an atom of the substrate and one of the film.", "interface_dipole_eV": "How far joining raises the film's levels against the substrate's, from where a common vacuum level puts them."}, "search": ["the learned potential PET-MAD, with D3's dispersion, relaxed 96 placings of 3 pairs of endings, and has a work of separation of 1.42 J/m² for this one", "Mg₂GeO₄(111) is made neutral by a partly filled outer plane, and ends, before relaxing and in 2 cells of its face, in O₃, Mg₆ at 1.2 Å, O₈ at 2.4 Å, Ge₂ at 3.0 Å", "Cu₃AsS₄ ends, before relaxing and in one cell of its face, in CuS, CuS at 0.4 Å, CuS at 1.2 Å, AsS at 1.6 Å"], "other_endings": ["in the same DFT with Mg₂GeO₄ ending in Mg₃, O₈ at 1.2 Å, Ge₂ at 1.8 Å, Mg₂ at 2.4 Å, which ranks 0.57 J/m² behind: valence offset +2.12 eV, conduction offset −2.16 eV, dipole +1.12 eV and work of separation 0.88 J/m², with a bare ionisation energy of 6.48 eV for Mg₂GeO₄ and Cu–O nearest across (its joined cell's furthest atom, of Cu, moved 1.52 Å; less sure, for states deep in a bare slab's gap, a rearranged joined cell and a rearranged bare slab)", "in the same DFT with Mg₂GeO₄ ending in O₅, Ge₂ at 0.6 Å, Mg₂ at 1.2 Å, Ge₂ at 1.8 Å, which ranks 0.93 J/m² behind: valence offset +4.10 eV, conduction offset −0.18 eV, dipole −0.31 eV and work of separation 0.46 J/m², with a bare ionisation energy of 9.89 eV for Mg₂GeO₄ and Cu–O nearest across (its joined cell's furthest atom, of O, moved 1.60 Å; less sure, for states deep in a bare slab's gap, a rearranged joined cell and a rearranged bare slab)"], "bonding": "shortest distance across 1.94 Å (Cu–O, the film's atom first); contacts within 1.17 times their covalent radii and 0.7 Å of both atoms' shortest: Cu–O 5.1 per nm² at 1.94–1.96 Å, S–Mg 5.1 per nm² at 2.41–2.48 Å", "structure": {"cell_A": [[-2.906, 5.034, 0.0], [-8.72, -5.034, 0.0], [0.0, 0.0, 57.6]], "symbols": "O O O O O Ge Ge Mg Mg Ge Ge O O O O O O O O Mg Mg Mg Mg Mg Mg O O O O O O O O Ge Ge Mg Mg Ge Ge O O O O O O O O Mg Mg Mg Mg Mg Mg O O O O O O O O Ge Ge Mg Mg Ge Ge O O O O O O O O Mg Mg Mg Mg Mg Mg O O O O O O O O Ge Ge Mg Mg Ge Ge O O O O O O O O Mg Mg Mg Mg Mg Mg O O O Cu S S Cu Cu S As S S As S Cu Cu S S Cu Cu S S Cu Cu S As S S As S Cu Cu S S Cu Cu S S Cu Cu S As S S As S Cu Cu S S Cu Cu S S Cu Cu S As S S As S Cu Cu S S Cu Cu S S Cu Cu S As S S As S Cu Cu S S Cu", "substrate_atoms": 112, "positions_from_the_learned_potential_A": [[-7.09, -2.02, 7.15], [-6.61, 2.14, 7.18], [-4.38, 4.05, 7.4], [-1.33, 2.26, 7.24], [-4.34, -0.14, 7.53], [-3.13, -1.46, 7.88], [-8.52, -2.51, 7.94], [-5.55, -3.05, 7.81], [-2.97, 1.71, 8.17], [-0.52, -0.25, 8.74], [-5.67, -0.01, 8.87], [-7.28, 0.72, 9.33], [-7.83, -4.21, 8.57], [-5.74, -1.73, 9.47], [-1.68, 0.81, 9.54], [-4.45, 0.97, 9.69], [-2.95, 3.29, 9.53], [-2.95, -1.61, 9.66], [-8.69, -1.78, 9.6], [-4.38, 2.57, 10.77], [-7.25, 2.45, 10.67], [-3.02, 0.05, 10.78], [-7.2, -2.47, 10.74], [-1.48, 2.49, 10.68], [-8.62, -0.08, 10.63], [-8.72, 1.62, 11.86], [-2.92, 1.71, 11.93], [-4.39, -0.88, 11.94], [-1.47, -0.8, 11.93], [-5.85, 1.68, 11.94], [-10.17, -0.81, 11.84], [-7.25, -0.85, 11.91], [-8.69, -3.37, 11.87], [-2.91, 5.03, 12.49], [-5.81, 0.0, 12.49], [-5.81, 3.36, 13.09], [-8.72, -1.68, 13.09], [-8.72, 1.68, 13.68], [-2.91, 1.68, 13.68], [-4.36, 2.52, 14.27], [-7.26, 2.52, 14.27], [-2.91, -0.0, 14.27], [-7.27, -2.52, 14.27], [-10.17, -2.52, 14.27], [-8.72, -0.0, 14.27], [-2.91, 5.03, 14.28], [-5.81, 0.0, 14.28], [-10.17, -0.84, 15.46], [-4.36, 4.2, 15.46], [-8.72, -3.36, 15.46], [-4.36, -0.84, 15.46], [-7.27, -0.84, 15.46], [-5.81, 1.68, 15.46], [-5.81, 3.36, 16.64], [-8.72, -1.68, 16.64], [-1.45, 0.84, 16.65], [-10.18, 0.84, 16.65], [-2.91, 3.36, 16.65], [-7.26, 0.84, 16.65], [-4.36, 0.84, 16.65], [-5.81, -1.67, 16.65], [-8.72, 1.68, 17.24], [-2.91, 1.68, 17.24], [-2.91, 5.03, 17.83], [-5.81, 0.0, 17.83], [-5.81, 3.36, 18.43], [-8.72, -1.68, 18.43], [-10.18, -0.84, 19.02], [-4.36, 4.2, 19.02], [-8.72, -3.36, 19.02], [-4.36, -0.84, 19.02], [-7.26, -0.84, 19.02], [-5.81, 1.67, 19.02], [-8.72, 1.68, 19.02], [-2.91, 1.68, 19.02], [-7.27, 0.84, 20.21], [-10.17, 0.84, 20.21], [-5.81, -1.68, 20.21], [-1.45, 0.84, 20.21], [-4.36, 0.84, 20.21], [-2.91, 3.36, 20.21], [-2.91, 5.03, 21.39], [-5.8, 0.0, 21.41], [-7.26, -2.52, 21.39], [-4.37, -2.52, 21.38], [-8.72, 0.01, 21.39], [-4.35, 2.5, 21.4], [-1.47, 2.51, 21.41], [-2.91, 0.01, 21.39], [-5.81, 3.35, 21.97], [-8.72, -1.68, 21.94], [-5.8, -3.32, 22.61], [-2.95, 1.64, 22.65], [-0.03, -0.01, 23.16], [-5.78, 0.01, 23.19], [-7.22, 0.83, 23.81], [-7.33, -4.2, 23.78], [-5.8, -1.63, 23.83], [-1.44, 0.81, 23.83], [-4.38, 0.81, 23.92], [-2.94, 3.39, 23.83], [-5.8, 3.36, 23.71], [-8.72, -1.68, 23.7], [-4.35, 2.5, 25.13], [-7.21, 2.52, 25.02], [-2.89, -0.07, 25.13], [-7.26, -2.49, 24.95], [-1.48, 2.54, 24.88], [-8.73, 0.03, 24.85], [-8.73, 1.67, 25.89], [-2.81, 1.67, 26.02], [-5.82, 3.26, 26.19], [-2.35, 0.96, 49.72], [-4.65, 4.0, 50.45], [-9.84, -2.26, 49.96], [-2.71, 4.25, 49.44], [-5.67, -1.0, 48.58], [-7.56, 2.27, 49.35], [-5.48, 2.75, 48.83], [-4.42, 0.8, 48.89], [-7.76, -4.38, 47.98], [-8.95, -2.53, 47.97], [-7.55, -0.82, 47.52], [-8.49, 1.22, 47.6], [-3.31, 0.66, 46.9], [-5.15, 3.72, 46.8], [-1.84, 2.34, 46.42], [-2.95, 4.3, 46.46], [-6.43, -1.09, 45.55], [-5.32, -3.03, 45.51], [-4.88, 0.53, 45.22], [-6.05, 2.43, 45.17], [-9.55, -2.91, 44.43], [-8.42, -4.84, 44.34], [-9.14, 0.66, 43.96], [-8.05, -1.27, 43.96], [-2.78, -1.57, 43.2], [-3.93, 0.31, 43.2], [-2.43, 1.97, 42.83], [-3.52, 3.9, 42.75], [-7.02, -1.48, 41.98], [-8.86, 1.59, 41.93], [-5.53, 0.21, 41.64], [-6.66, 2.15, 41.61], [-1.49, 1.75, 40.75], [-0.37, -0.19, 40.71], [-8.64, -1.64, 40.4], [-9.81, 0.26, 40.35], [-4.58, -0.05, 39.6], [-3.45, -1.98, 39.52], [-4.18, 3.52, 39.14], [-3.09, 1.6, 39.14], [-6.54, -3.74, 38.37], [-7.69, -1.86, 38.37], [-6.18, -0.2, 38.0], [-7.28, 1.73, 37.92], [-2.05, 1.38, 37.15], [-3.9, 4.45, 37.11], [-9.29, -1.96, 36.81], [-10.42, -0.02, 36.78], [-5.25, -0.42, 35.92], [-4.13, -2.36, 35.88], [-3.68, 1.23, 35.57], [-4.85, 3.13, 35.52], [-8.34, -2.22, 34.78], [-7.21, -4.15, 34.69], [-7.93, 1.35, 34.31], [-6.85, -0.57, 34.31], [-1.58, -0.88, 33.55], [-2.72, 1.01, 33.55], [-9.94, -2.37, 33.18], [-11.04, -0.44, 33.1], [-5.76, -0.76, 32.35], [-7.65, 2.28, 32.3], [-4.29, 0.9, 31.96], [-5.45, 2.84, 31.93], [-8.91, -2.51, 31.1], [-7.87, -4.49, 31.1], [-7.34, -0.91, 30.77], [-8.58, 0.95, 30.66], [-3.38, 0.67, 29.87], [-2.28, -1.3, 29.85], [-3.02, 4.24, 29.56], [-1.88, 2.35, 29.6], [-5.18, -2.93, 28.83], [-6.48, -1.07, 28.61], [-4.94, 0.52, 28.27], [-5.98, 2.55, 28.02], [-1.52, 1.77, 27.51], [-8.64, -4.85, 27.63], [-8.8, -1.55, 26.66], [-9.36, 0.74, 27.52]], "relaxed_positions_A": [[-7.09, -2.02, 7.15], [-6.61, 2.14, 7.18], [-4.38, 4.05, 7.4], [-1.33, 2.26, 7.24], [-4.34, -0.14, 7.53], [-3.13, -1.46, 7.88], [-8.52, -2.51, 7.94], [-5.55, -3.05, 7.81], [-2.97, 1.71, 8.17], [-0.52, -0.25, 8.74], [-5.67, -0.01, 8.87], [-7.28, 0.72, 9.33], [-7.83, -4.21, 8.57], [-5.74, -1.73, 9.47], [-1.68, 0.81, 9.54], [-4.45, 0.97, 9.69], [-2.95, 3.29, 9.53], [-2.95, -1.61, 9.66], [-8.69, -1.78, 9.6], [-4.38, 2.57, 10.77], [-7.25, 2.45, 10.67], [-3.02, 0.05, 10.78], [-7.2, -2.47, 10.74], [-1.48, 2.49, 10.68], [-8.62, -0.08, 10.63], [-8.72, 1.62, 11.86], [-2.92, 1.71, 11.93], [-4.39, -0.88, 11.94], [-1.47, -0.8, 11.93], [-5.85, 1.68, 11.94], [-10.17, -0.81, 11.84], [-7.25, -0.85, 11.91], [-8.69, -3.37, 11.87], [-2.91, 5.03, 12.49], [-5.81, 0.0, 12.49], [-5.81, 3.36, 13.09], [-8.72, -1.68, 13.09], [-8.72, 1.68, 13.68], [-2.91, 1.68, 13.68], [-4.36, 2.52, 14.27], [-7.26, 2.52, 14.27], [-2.91, -0.0, 14.27], [-7.27, -2.52, 14.27], [-10.17, -2.52, 14.27], [-8.72, -0.0, 14.27], [-2.91, 5.03, 14.28], [-5.81, 0.0, 14.28], [-10.17, -0.84, 15.46], [-4.36, 4.2, 15.46], [-8.72, -3.36, 15.46], [-4.36, -0.84, 15.46], [-7.27, -0.84, 15.46], [-5.81, 1.68, 15.46], [-5.81, 3.36, 16.64], [-8.72, -1.68, 16.64], [-1.45, 0.84, 16.65], [-10.18, 0.84, 16.65], [-2.91, 3.36, 16.65], [-7.26, 0.84, 16.65], [-4.36, 0.84, 16.65], [-5.81, -1.67, 16.65], [-8.72, 1.68, 17.24], [-2.91, 1.68, 17.24], [-2.91, 5.03, 17.83], [-5.81, 0.0, 17.83], [-5.81, 3.36, 18.43], [-8.72, -1.68, 18.43], [-10.18, -0.84, 19.02], [-4.36, 4.2, 19.02], [-8.72, -3.36, 19.02], [-4.36, -0.84, 19.02], [-7.26, -0.84, 19.02], [-5.81, 1.67, 19.02], [-8.72, 1.68, 19.02], [-2.91, 1.68, 19.02], [-7.27, 0.84, 20.21], [-10.17, 0.84, 20.21], [-5.81, -1.68, 20.21], [-1.45, 0.84, 20.21], [-4.36, 0.84, 20.21], [-2.91, 3.36, 20.21], [-2.91, 5.03, 21.39], [-5.8, 0.0, 21.41], [-7.25, -2.52, 21.39], [-4.37, -2.52, 21.38], [-8.72, 0.01, 21.4], [-4.35, 2.5, 21.4], [-1.47, 2.51, 21.41], [-2.91, 0.01, 21.4], [-5.81, 3.35, 21.97], [-8.72, -1.68, 21.94], [-5.8, -3.33, 22.61], [-2.95, 1.65, 22.65], [-0.03, -0.01, 23.17], [-5.78, 0.0, 23.19], [-7.22, 0.83, 23.8], [-7.32, -4.21, 23.79], [-5.8, -1.64, 23.84], [-1.44, 0.8, 23.84], [-4.38, 0.8, 23.91], [-2.94, 3.39, 23.85], [-5.8, 3.35, 23.71], [-8.71, -1.69, 23.7], [-4.35, 2.48, 25.14], [-7.21, 2.51, 25.01], [-2.88, -0.08, 25.11], [-7.25, -2.5, 24.96], [-1.47, 2.53, 24.9], [-8.72, 0.01, 24.85], [-8.72, 1.65, 25.9], [-2.82, 1.64, 26.02], [-5.81, 3.26, 26.19], [-2.36, 1.01, 49.77], [-4.66, 4.05, 50.49], [-9.84, -2.21, 50.01], [-2.71, 4.29, 49.48], [-5.68, -0.95, 48.62], [-7.57, 2.32, 49.4], [-5.48, 2.8, 48.87], [-4.42, 0.85, 48.94], [-7.76, -4.33, 48.03], [-8.96, -2.48, 48.01], [-7.55, -0.78, 47.57], [-8.49, 1.27, 47.64], [-3.31, 0.71, 46.94], [-5.15, 3.77, 46.85], [-1.85, 2.39, 46.47], [-2.95, 4.34, 46.5], [-6.44, -1.05, 45.59], [-5.33, -2.98, 45.55], [-4.89, 0.58, 45.27], [-6.06, 2.48, 45.21], [-9.55, -2.87, 44.47], [-8.42, -4.8, 44.39], [-9.14, 0.7, 44.01], [-8.06, -1.22, 44.01], [-2.79, -1.53, 43.24], [-3.93, 0.36, 43.24], [-2.43, 2.01, 42.87], [-3.53, 3.95, 42.79], [-7.02, -1.44, 42.02], [-8.87, 1.63, 41.98], [-5.54, 0.26, 41.68], [-6.67, 2.2, 41.65], [-1.49, 1.8, 40.79], [-0.38, -0.14, 40.75], [-8.65, -1.59, 40.44], [-9.82, 0.31, 40.39], [-4.59, -0.0, 39.65], [-3.46, -1.93, 39.56], [-4.18, 3.57, 39.18], [-3.1, 1.64, 39.18], [-6.54, -3.7, 38.42], [-7.69, -1.81, 38.42], [-6.19, -0.16, 38.05], [-7.29, 1.78, 37.97], [-2.06, 1.43, 37.2], [-3.9, 4.5, 37.15], [-9.3, -1.91, 36.86], [-10.43, 0.03, 36.83], [-5.25, -0.37, 35.97], [-4.14, -2.31, 35.92], [-3.68, 1.27, 35.62], [-4.85, 3.18, 35.57], [-8.35, -2.17, 34.82], [-7.22, -4.1, 34.74], [-7.94, 1.4, 34.36], [-6.85, -0.52, 34.36], [-1.58, -0.83, 33.59], [-2.73, 1.06, 33.59], [-9.95, -2.33, 33.22], [-11.04, -0.39, 33.14], [-5.74, -0.73, 32.42], [-7.63, 2.32, 32.33], [-4.29, 0.94, 31.98], [-5.43, 2.88, 31.98], [-8.93, -2.49, 31.14], [-7.86, -4.46, 31.13], [-7.36, -0.88, 30.86], [-8.57, 1.0, 30.7], [-3.36, 0.68, 29.9], [-2.31, -1.29, 29.88], [-3.03, 4.27, 29.58], [-1.89, 2.38, 29.63], [-5.23, -2.89, 28.84], [-6.54, -1.01, 28.71], [-5.01, 0.56, 28.37], [-6.06, 2.62, 28.04], [-1.61, 1.71, 27.56], [-8.65, -4.85, 27.63], [-8.78, -1.57, 26.67], [-9.36, 0.77, 27.51]], "largest_force_eV_per_A": 0.03}, "notes_on_the_results": {"warnings": ["Alone, the slab of Mg₂GeO₄ has states deep in its gap, as a face that isn't fully reconstructed does. Its bare levels, the dipole and the work may therefore be far from a real surface's, and so may the line-up where the crystals hardly bond.", "The joined cell has next to no gap in r²SCAN, so the offsets depend on how the states there are filled.", "The joined cell has rearranged, moving an atom of O in Mg₂GeO₄ by 1.6 Å, and another search could end elsewhere.", "Alone, the slab of Mg₂GeO₄ has rearranged, moving an atom of O by 1.7 Å, much as in the joined cell. Its bare levels are that slab's, and the work is measured against it."]}, "run_times": ["structure search with the learned potential PET-MAD and D3 (192 atoms): 713 s on 16 vCPUs (AMD EPYC).", "r²SCAN+rVV10 potentials and edges of a bulk crystal in our DFT code, 2 runs (14 to 16 atoms): 4 to 9 s each on 16 vCPUs (AMD EPYC).", "HSE06 band edges of a bulk crystal in our DFT code, 2 runs (14 to 16 atoms): 12 to 26 s each on 16 vCPUs (AMD EPYC, Intel Xeon).", "r²SCAN+rVV10 relaxation of a slab in our DFT code, 7 runs (80 to 192 atoms): 113 to 2,087 s each on 16 vCPUs (Intel Xeon).", "r²SCAN+rVV10 single point of a slab in our DFT code, 7 runs (80 to 192 atoms): 59 to 423 s each on 16 vCPUs (AMD EPYC, Intel Xeon)."]}